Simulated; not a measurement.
{"formula": "FrLiZnTe2", "space_group": "I-4m2", "property": "band gap", "method": {"name": "HSE06, without phonons or spin–orbit coupling, but for the values that name the coupling", "program": "dft", "known_error": "In our tests on 150 semiconductors to which it gave 1 to 4 eV, HSE06 missed the measured gap by 0.3 eV on average, and was up to about 1 eV too narrow in ionic ones."}, "notes": ["The change that spin–orbit coupling makes to the gap is from HSE06 made self-consistent with it.", "In our tests on 16 gaps under 4 eV, HSE06 with the coupling was 0.2 eV narrower than measured on average, and it can be 1 eV narrower in an ionic crystal.", "The remaining notes are on the crystal's structure and ground state.", "Nearly all the compounds of Fr from which the hull is built are copies of like elements' compounds, so a missing competing phase is likelier than usual."], "structure": {"cell": {"a": 4.474, "c": 15.743}, "sites": [["Fr", "2a", 0, 0, 0], ["Li", "2c", 0, 0.5, 0.25], ["Zn", "2d", 0, 0.5, 0.75], ["Te", "4e", 0, 0, 0.3489]], "relaxed_in": "r²SCAN+rVV10", "starting_structure": "a guess, made by putting other elements into another crystal's structure, with its cell estimated from like compounds, by learned potentials and a fit to DFT's volumes"}, "values": {"band_gap_eV": 2.29, "gap_type": "direct", "valence_top_at": "Γ", "conduction_bottom_at": "Γ", "least_direct_gap_eV": 2.29, "band_gap_with_spin_orbit_eV": 1.96, "least_direct_gap_with_spin_orbit_eV": 1.96}, "ground_state": {"method": "r²SCAN+rVV10", "program": "dft", "energy_above_hull_meV_per_atom": 0, "band_gap_eV": 1.9, "band_gap_with_spin_orbit_eV": 1.61, "magnetic_order": "none"}, "run_times": {"this_property": ["HSE06 single point with band energies (5 atoms, 75 k-points, bands at 3 k-points): 15 s on 16 vCPUs (Intel Xeon).", "HSE06 single point (5 atoms, 32 k-points): 8 s on 16 vCPUs (Intel Xeon).", "HSE06+SOC single point (5 atoms, 32 k-points): 2.2 min on 16 vCPUs (Intel Xeon).", "Together these used 41 vCPU-minutes."]}}